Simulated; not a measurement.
{"material": "amorphous As₅₁Ge₅Se₄₄", "family": "chalcogenide glasses", "design": {"Ge": 5, "As": 51, "Sb": 0, "Si": 0, "Ga": 0, "chalcogens": {"Se": 100}}, "nominal_atomic_percent": {"As": 51, "Ge": 5, "Se": 44.0}, "method": "One small cell of this glass, which a learned potential quenched from the melt. r²SCAN-D3 in the DFT code relaxed the atoms without spin, in a cell whose volume the potential had set, and HSE06 was run on the result. A gap lies between a cell's highest filled and lowest empty levels at Γ. The gap without tail states leaves about four orbitals per hundred atoms out of each band. The formation energy is from the elements' crystals, with no correction. The quench is many orders of magnitude faster than any real melt's, and the glass has no hydrogen or pores, so a deposited film may be denser or lighter. This composition may crystallise or unmix when it is really melted. In tests r²SCAN-D3 lowered the potential's resting cells by 20 to 75 meV/atom, so the potential's structures are approximate.", "check_against_measurements": "None of these values has been checked against measurements.", "atoms_in_the_cell": {"As": 40, "Ge": 4, "Se": 35}, "shows_crystalline_order": false, "formation_energy_ev_per_atom": -0.007, "r2scan_gap_ev": 1.035, "r2scan_gap_without_tail_states_ev": 1.599, "hse06_gap_ev": 1.424, "hse06_gap_without_tail_states_ev": 2.061, "relaxation": {"converged": true, "steps": 16, "energy_change_ev": -2.294, "largest_force_left_ev_per_angstrom": 0.048}, "structure_from_the_learned_potential": {"cubic_cell_side_angstrom": 13.31, "positions_angstrom": {"As": [[9.499, 5.608, 0.559], [5.062, 6.667, 8.955], [4.282, 12.386, 9.485], [4.456, 3.426, 5.212], [9.307, 6.559, 10.143], [9.921, 4.215, 10.767], [6.04, 2.223, 3.718], [7.237, 10.833, 4.585], [8.893, 3.91, 4.734], [12.409, 13.032, 5.391], [0.949, 6.458, 1.46], [0.347, 7.45, 3.652], [3.522, 8.501, 8.163], [8.775, 5.526, 6.633], [1.925, 10.533, 2.336], [2.264, 6.11, 11.556], [8.087, 0.144, 2.061], [0.351, 8.454, 0.054], [5.029, 2.366, 9.397], [11.399, 6.31, 3.751], [3.619, 10.974, 5.596], [13.251, 10.666, 7.854], [1.463, 5.875, 9.179], [11.778, 12.586, 12.756], [6.262, 8.773, 5.693], [9.712, 12.607, 11.356], [5.303, 10.132, 7.546], [4.603, 6.913, 11.395], [2.693, 9.235, 0.356], [7.616, 1.958, 5.621], [9.163, 11.218, 1.522], [5.341, 4.704, 12.333], [11.588, 2.101, 5.896], [7.03, 4.437, 3.158], [8.697, 1.396, 12.387], [11.263, 5.342, 6.921], [5.043, 10.559, 10.981], [1.715, 0.528, 3.342], [8.965, 7.595, 5.319], [11.86, 7.637, 7.74]], "Ge": [[0.843, 12.93, 10.577], [11.516, 3.925, 8.925], [0.762, 3.881, 4.133], [10.638, 11.337, 7.907]], "Se": [[8.573, 7.232, 12.318], [12.731, 1.207, 11.646], [5.298, 12.281, 4.491], [6.572, 3.851, 10.454], [10.612, 7.398, 1.752], [0.424, 3.758, 9.752], [8.608, 10.84, 12.519], [9.771, 8.835, 7.289], [0.333, 10.492, 5.555], [3.063, 0.094, 11.332], [2.214, 12.686, 1.272], [13.053, 10.994, 11.416], [7.267, 9.974, 2.332], [6.328, 0.344, 9.542], [3.477, 4.985, 8.224], [0.629, 2.596, 6.127], [10.253, 12.08, 5.589], [5.383, 5.548, 4.502], [11.35, 4.69, 12.618], [3.09, 3.894, 11.997], [11.559, 7.473, 10.126], [12.036, 4.12, 2.919], [9.924, 1.415, 1.151], [6.041, 3.163, 7.097], [12.933, 9.955, 1.791], [12.607, 0.321, 3.074], [6.729, 9.619, 9.567], [0.862, 12.888, 8.211], [2.952, 9.486, 10.273], [6.708, 0.541, 0.141], [1.614, 5.925, 4.993], [3.222, 7.208, 1.53], [10.879, 1.742, 8.145], [2.222, 2.782, 2.602], [4.084, 8.847, 4.626]]}}, "structure_relaxed_by_dft": {"cubic_cell_side_angstrom": 13.31, "positions_angstrom": {"As": [[9.631, 5.291, 0.779], [4.955, 6.422, 8.994], [4.439, 12.223, 9.375], [4.365, 3.167, 5.071], [8.879, 6.258, 10.406], [9.815, 3.989, 10.876], [6.299, 2.405, 3.705], [6.753, 11.216, 4.632], [8.829, 4.326, 4.831], [12.302, 0.135, 5.244], [1.123, 6.536, 1.53], [0.327, 7.552, 3.645], [3.601, 8.347, 8.206], [8.835, 6.095, 6.582], [1.921, 10.758, 2.209], [2.081, 6.156, 11.537], [8.209, 0.012, 1.702], [0.4, 8.465, 0.067], [5.178, 2.236, 9.152], [11.478, 6.273, 3.708], [3.217, 10.869, 6.013], [0.177, 10.813, 7.67], [1.283, 5.816, 9.175], [11.895, 12.352, 12.631], [6.141, 8.927, 5.501], [9.859, 11.83, 11.285], [5.471, 9.903, 7.719], [4.458, 6.787, 11.392], [2.732, 9.384, 0.282], [7.697, 2.314, 5.815], [9.098, 10.986, 1.833], [4.936, 4.57, 12.446], [11.527, 2.461, 5.763], [6.926, 4.829, 3.317], [8.73, 0.708, 11.768], [11.25, 5.729, 7.14], [5.214, 10.484, 10.985], [1.817, 0.485, 3.382], [9.615, 8.012, 5.248], [11.705, 7.773, 8.448]], "Ge": [[1.008, 12.935, 10.486], [11.343, 4.024, 8.936], [0.888, 3.955, 4.209], [10.927, 11.461, 7.497]], "Se": [[8.052, 6.467, 12.617], [12.811, 1.073, 11.634], [4.68, 12.448, 4.758], [6.384, 3.403, 10.866], [10.749, 7.269, 1.607], [0.283, 3.713, 9.712], [9.093, 10.182, 12.858], [9.832, 9.086, 7.409], [0.878, 10.826, 5.361], [3.25, 0.007, 11.24], [2.399, 12.918, 1.221], [0.073, 10.903, 11.282], [6.74, 10.478, 2.327], [6.507, 0.226, 9.295], [3.3, 4.863, 8.249], [0.628, 2.638, 6.151], [10.473, 11.917, 5.076], [4.906, 5.43, 4.529], [11.364, 4.634, 12.559], [2.663, 3.88, 12.102], [10.825, 7.667, 10.663], [12.356, 4.039, 2.794], [9.887, 1.346, 0.549], [6.272, 3.546, 7.35], [12.943, 10.129, 1.681], [12.794, 0.542, 2.915], [6.834, 9.348, 9.624], [0.874, 13.104, 8.131], [3.058, 9.462, 10.257], [6.832, 13.274, 13.038], [1.521, 6.049, 5.086], [3.37, 7.439, 1.573], [10.758, 1.909, 7.97], [2.691, 2.855, 2.961], [3.849, 8.943, 4.752]]}}, "run_times": ["a learned potential's quench at 0.5 K/ps in LAMMPS, 4 melts to a run, 4 runs (400 atoms): 4,381 to 7,207 s each on 4 vCPUs (AMD EPYC, Intel Xeon).", "a learned potential's quench of 6 small cells in LAMMPS (79 atoms): 248 s on 4 vCPUs (AMD EPYC).", "r²SCAN-D3 relaxation, 6 runs (79 to 82 atoms): 265 to 395 s each on 16 vCPUs (AMD EPYC, Intel Xeon).", "r²SCAN-D3 single point, 6 runs (79 to 82 atoms): 9 to 26 s each on 16 vCPUs (AMD EPYC, Intel Xeon).", "HSE06 single point, 6 runs (79 to 82 atoms): 31 to 87 s each on 16 vCPUs (AMD EPYC, Intel Xeon)."]}